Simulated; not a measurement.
{"formula": "YIrF7", "space_group": "P2_1/c", "property": "Bader charges", "method": {"name": "r²SCAN, with Bader's analysis of the density", "program": "our DFT code", "known_error": "In our tests on over 100 crystals, our DFT code's and VASP's mean charges of an element differed by 0.01 e in the median, and by about 0.3 e at most, in perchlorates, where our DFT code's match a calculation with all the electrons."}, "notes": ["Sites are numbered by element in the order of the structure's list, and are given only where an element's atoms differ by 0.05 e or more.", "A Bader charge is not an oxidation state: in a salt it's usually smaller, and in an alloy it also counts how the atoms share the space.", "Our own script averages the atoms' charges, and gives any maximum of the density on a bond between two like atoms of a non-metal or metalloid to those atoms.", "The values leave out spin–orbit coupling.", "The remaining notes are on the crystal's structure and ground state.", "With spin–orbit coupling a gap in r²SCAN is usually too narrow, so it needn't be nearer the real one than the gap without.", "The magnetic orders were compared without spin–orbit coupling, which is strong on Ir, and can change which is lowest.", "r²SCAN can choose the wrong magnetic order, or give one to a crystal that really has none."], "caution": "The crystal's structure or ground state is in some doubt; see the notes after the results.", "values": {"mean_charges_e": {"Y": 2.45, "Ir": 2.24, "F": -0.67}, "charges_of_unlike_sites_e": {"F1": -0.63, "F2": -0.79, "F3": -0.65, "F4": -0.67, "F5": -0.68, "F6": -0.63, "F7": -0.64}, "mean_basin_volumes_Å3": {"Y": 11.8, "Ir": 12.1, "F": 14.2}}, "structure": {"cell": {"a": 8.79, "b": 5.517, "c": 11.79, "beta": 117.02}, "sites": [["Y", "4e", 0.1874, 0.2351, 0.2656], ["Ir", "4e", 0.2722, 0.7437, 0.0437], ["F", "4e", 0.028, 0.7437, 0.9503], ["F", "4e", 0.0296, 0.5885, 0.7302], ["F", "4e", 0.2527, 0.5538, 0.1736], ["F", "4e", 0.2728, 0.0377, 0.1389], ["F", "4e", 0.2795, 0.0578, 0.4551], ["F", "4e", 0.293, 0.5633, 0.416], ["F", "4e", 0.4835, 0.2377, 0.3586]], "relaxed_in": "r²SCAN", "starting_structure": "a guess, made by putting other elements into another crystal's structure, and relaxing or resizing it with learned potentials"}, "ground_state": {"method": "r²SCAN", "program": "our DFT code", "energy_above_hull_meV_per_atom": 0, "magnetic_order": "antiferromagnetic", "kind_of_order_is_decided_in_this_method": false}, "notes_on_the_results": {"notes": ["The basins leave out 3% of the cell, where the density is under 0.001 electrons per bohr³.", "The remaining notes are on the crystal's structure and ground state.", "The magnetic order is undecided, since the lowest states are too close to rank with confidence.", "The gap depends on the order: in r²SCAN and on the same k-points, another state, with a net moment of 1.0 μB per formula unit, has a gap that is 0.15 eV narrower.", "The ground state's band edges weren't searched for again with spin–orbit coupling, so its gap with that may be too wide.", "Without a U, the gap in r²SCAN of a compound with moments on an open d shell can be several times too narrow."]}, "run_times": {"this_property": ["Our DFT code, r²SCAN single point with Bader charges (36 atoms, 80 k-points, spin-polarised): 2.5 min on 16 vCPUs (AMD EPYC)."]}}